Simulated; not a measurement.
{"material": "Pbcn W₂C(010) on P4₁2₁2 TeO₂(100)", "family": "metals on semiconductors and insulators", "design": {"substrate": "TeO2", "film": "W2C", "fit": 1}, "method": "One abrupt interface between two stoichiometric slabs in vacuum, at 0 K, with the film strained to the substrate. Indices are on the axes of each space group's standard setting. Each crystal was relaxed beforehand in r²SCAN+rVV10 in VASP. The learned potential PET-MAD ranked its faces and endings, and with D3 chose the arrangement, and but for magnetic metals and some other magnets set the film's thinning and inner displacements and each slab's far face, which DFT holds as they are. r²SCAN+rVV10 in our DFT code (PAW, 480 eV, dipole correction) relaxed up to 6 Å on each side of the interface, and the same atoms of each slab alone, for up to three pairs of endings. The values are those of the pair with the highest work of separation less the cost of its two cuts, which is the potential's less what the bare slabs gain in DFT. Band edges are those of the unstrained bulk crystals in HSE06, plus any spin–orbit shift from r²SCAN in VASP, lined up by the atoms' potentials in each slab's middle, and followed to the interface along any field there.", "check_against_measurements": {"summary": "The barriers were compared with published measurements on 249 pairs, whatever face was measured and with a pair's two barriers related by its measured gap, and were 0.45 eV off for electrons and 0.53 for holes (root mean square), with the largest misses on wide gaps. Their differences between two substrates under one metal beat predicting none, though for electrons only narrowly without the gaps of over 5 eV, but those between two metals on one substrate didn't: they were 0.44 eV off against 0.38, though 70% of those measured at 0.2 eV or more had the right sign. The works were compared with those of 62 pairs, mostly from liquid drops on ceramics or glass and then raised by 28% (the median by which the solid metals' calculated surface energies exceed their liquids' measured surface tensions), and were 0.76 J/m² too high on average, most of all on nitrides, SiC and diamond, and their differences were worse than predicting none (1.04 against 0.54 J/m²). The dipole is unchecked. Where two metals' barriers were calculated to differ by 0.65 eV or more, the measured difference was typically a third of that, so a ranking of metals is the calculation's, and may not hold in real contacts. The 25 electron barriers that were calculated at 0.6 eV or less, with 1.5 eV or more for holes, were 0.5 eV too low on average. About a fifth of the library was added after this comparison: most of its magnets, ordered alloys and semimetals, every crystal of over 24 atoms, and those with Pr, Nd or a noble gas. Eleven electron barriers with those metals, seven of them Cr's, were then 0.77 eV off, or 0.43 without Cr on BN, which was 2.2 eV too low. Three more were stopped unfinished.", "properties": {"electron barrier": {"bar": "missed, with an error in a change of substrate of 0.63 eV, against a bar of 0.40 and 1.31 for predicting no change", "least_change_taken_as_resolved": "0.65 eV"}, "hole barrier": {"bar": "missed, with an error in a change of substrate of 0.80 eV, against a bar of 0.40 and 1.71 for predicting no change", "least_change_taken_as_resolved": "0.8 eV"}}, "failed": {"a barrier's change between two metals on one substrate": "an error of 0.44 eV, against a bar of 0.40 and 0.38 for predicting no change", "work of separation": "an error in a change of 1.04 J/m², against a bar of 0.45 and 0.54 for predicting no change"}}, "known_limit": "Against measurements of liquid metals on crystals with a gap, this method's works of separation did worse than predicting no change. They are those of ideal, clean faces, and can be many times the measured ones, above all on diamond, SiC and nitrides.", "warnings": ["Nothing tests how far the two crystals would react in time, or whether this interface could be grown. Other faces, endings or oxygen contents can give very different values."], "caution": "Some of these results are doubtful; see the notes after them.", "substrate": {"formula": "TeO2", "space_group": "P4_12_12", "lattice_lengths_A": [4.776, 4.776, 7.6], "face": "(100)", "cells_in_the_ending": 1, "outer_planes_before_relaxing": "Te, O at 0.5 Å, O₂ at 1.1 Å, O at 1.6 Å (the cut goes through a plane of Te₂, and leaves it partly filled, with Te)", "on_the_relaxed_bare_face": "each element's outermost atom lies at a depth of 0.0 Å for Te and 0.2 Å for O", "hse06_gap_eV": 4.13, "r2scan_rvv10_gap_without_spin_orbit_coupling_eV": 3.46, "spin_orbit_coupling_included": true, "bare_ionisation_energy_eV": 6.53, "bare_electron_affinity_eV": 2.41}, "film": {"formula": "W2C", "space_group": "Pbcn", "lattice_lengths_A": [4.705, 6.063, 5.194], "face": "(010)", "cells_in_the_ending": 1, "outer_planes_before_relaxing": "W₂C, W₂C at 1.6 Å", "on_the_relaxed_bare_face": "each element's outermost atom lies at a depth of 0.0 Å for C and 0.3 Å for W", "note": "The lattice lengths are the unstrained crystal's, and the bare levels the strained film's.", "bare_work_function_eV": 4.73}, "fit": "3 cells of W₂C(010) on 2 of TeO₂(100), with [100] along [010], in 72.6 Å² and 168 atoms; the film is strained by +1.5% and −2.5% in the plane and +0.4% along its normal", "values": {"electron_barrier_eV": 1.97, "hole_barrier_eV": 2.16, "work_of_separation_J_per_m2": 3.39, "shortest_distance_across_A": 1.87, "interface_dipole_eV": 0.36}, "standard_errors": {}, "definitions": {"electron_barrier_eV": "The substrate's conduction edge less the Fermi level.", "hole_barrier_eV": "The Fermi level less the substrate's valence edge.", "work_of_separation_J_per_m2": "The energy to part the interface into two relaxed slabs, with the film still strained.", "shortest_distance_across_A": "The shortest distance between an atom of the substrate and one of the film.", "interface_dipole_eV": "How far joining raises the film's levels against the substrate's, from where a common vacuum level puts them."}, "search": ["the learned potential PET-MAD, with D3's dispersion, relaxed 32 placings of 2 pairs of endings, and has a work of separation of 3.21 J/m² for this one", "TeO₂ ends, before relaxing and in one cell of its face, in Te, O at 0.5 Å, O₂ at 1.1 Å, O at 1.6 Å (the cut goes through a plane of Te₂, and leaves it partly filled, with Te)", "W₂C ends, before relaxing and in one cell of its face, in W₂C, W₂C at 1.6 Å"], "other_endings": ["in the same DFT with W₂C ending in W₂C, W₂C at 1.5 Å, which ranks 0.47 J/m² behind: electron barrier 1.95 eV, hole barrier 2.17 eV, dipole +0.04 eV and work of separation 2.93 J/m², with a bare work function of 4.40 eV for W₂C and W–O nearest across (its joined cell's furthest atom, of O, moved 2.69 Å; less sure, for a rearranged joined cell and the start of a reaction or of mixing)"], "bonding": "shortest distance across 1.87 Å (W–O, the film's atom first); contacts within 1.17 times their covalent radii and 0.7 Å of both atoms' shortest: W–O 12.4 per nm² at 1.87–2.07 Å, C–Te 1.4 per nm² at 2.36 Å, W–Te 1.4 per nm² at 2.66 Å", "structure": {"cell_A": [[4.776, 0.0, 0.0], [0.0, 15.2, 0.0], [0.0, 0.0, 44.8]], "symbols": "Te O O O O Te Te O O O O Te Te O O O O Te Te O O O O Te Te O O O O Te Te O O O O Te Te O O O O Te Te O O O O Te Te O O O O Te Te O O O O Te Te O O O O Te Te O O O O Te Te O O O O Te Te O O O O Te Te O O O O Te Te O O O O Te C W W W W C C W W W W C C W W W W C C W W W W C C W W W W C C W W W W C C W W W W C C W W W W C C W W W W C C W W W W C C W W W W C C W W W W C", "substrate_atoms": 96, "positions_from_the_learned_potential_A": [[4.68, 15.11, 6.76], [3.18, 6.4, 6.93], [1.65, 4.14, 7.73], [4.06, 1.51, 7.49], [0.88, 6.99, 8.32], [2.24, 5.55, 8.71], [2.48, 2.03, 8.97], [3.62, 3.41, 9.55], [0.72, 5.25, 10.15], [3.12, 0.58, 10.06], [1.24, 2.41, 10.61], [0.12, 3.82, 11.22], [4.64, 0.01, 11.38], [3.52, 6.19, 11.93], [1.73, 4.29, 12.48], [4.12, 1.41, 12.55], [1.16, 7.11, 13.05], [2.28, 5.7, 13.6], [2.5, 1.9, 13.82], [3.62, 3.31, 14.37], [0.66, 5.21, 14.86], [3.04, 0.49, 14.94], [1.23, 2.39, 15.44], [0.11, 3.8, 15.99], [4.67, 0.0, 16.21], [3.54, 6.19, 16.75], [1.73, 4.29, 17.25], [4.12, 1.41, 17.33], [1.16, 7.11, 17.83], [2.28, 5.7, 18.38], [2.5, 1.9, 18.59], [3.62, 3.31, 19.14], [0.66, 5.21, 19.64], [3.04, 0.49, 19.72], [1.2, 2.37, 20.26], [0.12, 3.82, 20.84], [4.64, 0.23, 21.12], [3.53, 6.25, 21.47], [1.62, 4.37, 22.11], [3.99, 1.48, 22.28], [1.15, 7.23, 22.57], [2.41, 5.87, 23.06], [3.51, 2.17, 25.11], [0.4, 3.07, 25.46], [0.7, 7.85, 25.68], [4.45, 0.52, 25.62], [2.77, 4.14, 25.88], [0.3, 5.93, 25.39], [4.68, 7.51, 6.76], [3.18, 14.0, 6.93], [1.65, 11.74, 7.73], [4.06, 9.11, 7.49], [0.88, 14.59, 8.32], [2.24, 13.15, 8.71], [2.48, 9.63, 8.97], [3.62, 11.01, 9.55], [0.72, 12.85, 10.15], [3.12, 8.18, 10.06], [1.24, 10.01, 10.61], [0.12, 11.42, 11.22], [4.64, 7.61, 11.38], [3.52, 13.79, 11.93], [1.73, 11.89, 12.48], [4.12, 9.01, 12.55], [1.16, 14.71, 13.05], [2.28, 13.3, 13.6], [2.5, 9.5, 13.82], [3.62, 10.91, 14.37], [0.66, 12.81, 14.86], [3.04, 8.09, 14.94], [1.23, 9.99, 15.44], [0.11, 11.4, 15.99], [4.67, 7.6, 16.21], [3.54, 13.79, 16.75], [1.73, 11.89, 17.25], [4.12, 9.01, 17.33], [1.16, 14.71, 17.83], [2.28, 13.3, 18.38], [2.5, 9.5, 18.59], [3.62, 10.91, 19.14], [0.66, 12.81, 19.64], [3.04, 8.09, 19.72], [1.2, 9.96, 20.26], [0.11, 11.41, 20.78], [4.71, 7.69, 20.94], [3.4, 13.87, 21.46], [1.71, 11.84, 22.14], [4.03, 9.12, 22.01], [0.95, 14.56, 22.84], [2.35, 13.38, 23.06], [2.84, 9.33, 23.71], [4.06, 10.83, 23.99], [2.26, 14.45, 25.96], [3.38, 7.53, 24.04], [2.83, 9.34, 25.9], [0.53, 11.4, 25.58], [2.54, 4.31, 38.04], [1.53, 5.98, 37.75], [3.56, 7.71, 37.75], [1.38, 3.46, 36.39], [3.71, 5.16, 36.4], [0.16, 6.85, 36.4], [0.16, 4.31, 34.89], [3.71, 7.69, 34.87], [1.38, 6.01, 34.87], [3.78, 5.15, 33.36], [1.31, 3.47, 33.36], [2.55, 6.85, 33.33], [2.54, 4.3, 31.86], [1.32, 5.99, 31.84], [3.78, 7.69, 31.86], [1.38, 3.47, 30.29], [3.71, 5.13, 30.33], [0.17, 6.83, 30.35], [0.15, 4.3, 28.78], [3.71, 7.71, 28.91], [1.36, 6.01, 28.82], [3.57, 5.13, 27.42], [1.35, 3.51, 27.23], [2.62, 6.87, 27.36], [2.54, 14.44, 38.04], [1.53, 0.91, 37.75], [3.56, 2.64, 37.75], [1.38, 13.59, 36.39], [3.71, 0.09, 36.4], [0.16, 1.78, 36.4], [0.16, 14.45, 34.89], [3.71, 2.62, 34.87], [1.38, 0.94, 34.87], [3.78, 0.08, 33.36], [1.31, 13.6, 33.36], [2.55, 1.78, 33.33], [2.54, 14.45, 31.86], [1.32, 0.94, 31.82], [3.77, 2.62, 31.83], [1.36, 13.64, 30.3], [3.71, 0.1, 30.31], [0.16, 1.78, 30.28], [0.16, 14.48, 28.75], [3.68, 2.59, 28.8], [1.38, 0.99, 28.74], [3.62, 0.04, 27.3], [1.46, 13.58, 27.35], [2.59, 1.85, 27.11], [2.54, 9.38, 38.04], [1.53, 11.04, 37.75], [3.56, 12.77, 37.75], [1.38, 8.53, 36.39], [3.71, 10.23, 36.4], [0.16, 11.91, 36.4], [0.16, 9.38, 34.89], [3.71, 12.75, 34.87], [1.38, 11.07, 34.87], [3.78, 10.22, 33.36], [1.31, 8.54, 33.36], [2.55, 11.91, 33.33], [2.55, 9.38, 31.87], [1.32, 11.07, 31.84], [3.77, 12.77, 31.83], [1.4, 8.53, 30.32], [3.71, 10.22, 30.33], [0.15, 11.93, 30.33], [0.21, 9.34, 28.75], [3.68, 12.79, 28.83], [1.38, 11.05, 28.88], [3.65, 10.26, 27.42], [1.53, 8.52, 27.26], [2.5, 11.88, 27.31]], "relaxed_positions_A": [[4.68, 15.11, 6.76], [3.18, 6.4, 6.93], [1.65, 4.14, 7.73], [4.06, 1.51, 7.49], [0.88, 6.99, 8.32], [2.24, 5.55, 8.71], [2.48, 2.03, 8.97], [3.62, 3.41, 9.55], [0.72, 5.25, 10.15], [3.12, 0.58, 10.06], [1.24, 2.41, 10.61], [0.12, 3.82, 11.22], [4.64, 0.01, 11.38], [3.52, 6.19, 11.93], [1.73, 4.29, 12.48], [4.12, 1.41, 12.55], [1.16, 7.11, 13.05], [2.28, 5.7, 13.6], [2.5, 1.9, 13.82], [3.62, 3.31, 14.37], [0.66, 5.21, 14.86], [3.04, 0.49, 14.94], [1.23, 2.39, 15.44], [0.11, 3.8, 15.99], [4.67, 0.0, 16.21], [3.54, 6.19, 16.75], [1.73, 4.29, 17.25], [4.12, 1.41, 17.33], [1.16, 7.11, 17.83], [2.28, 5.7, 18.38], [2.5, 1.9, 18.59], [3.62, 3.31, 19.14], [0.66, 5.21, 19.64], [3.04, 0.49, 19.72], [1.2, 2.35, 20.24], [0.13, 3.8, 20.8], [4.62, 0.18, 21.13], [3.56, 6.21, 21.45], [1.61, 4.36, 22.07], [3.99, 1.41, 22.3], [1.17, 7.17, 22.51], [2.44, 5.83, 23.01], [3.58, 2.09, 25.03], [0.42, 3.0, 25.42], [0.66, 7.79, 25.6], [4.5, 0.47, 25.58], [2.77, 4.03, 25.81], [0.28, 5.88, 25.32], [4.68, 7.51, 6.76], [3.18, 14.0, 6.93], [1.65, 11.74, 7.73], [4.06, 9.11, 7.49], [0.88, 14.59, 8.32], [2.24, 13.15, 8.71], [2.48, 9.63, 8.97], [3.62, 11.01, 9.55], [0.72, 12.85, 10.15], [3.12, 8.18, 10.06], [1.24, 10.01, 10.61], [0.12, 11.42, 11.22], [4.64, 7.61, 11.38], [3.52, 13.79, 11.93], [1.73, 11.89, 12.48], [4.12, 9.01, 12.55], [1.16, 14.71, 13.05], [2.28, 13.3, 13.6], [2.5, 9.5, 13.82], [3.62, 10.91, 14.37], [0.66, 12.81, 14.86], [3.04, 8.09, 14.94], [1.23, 9.99, 15.44], [0.11, 11.4, 15.99], [4.67, 7.6, 16.21], [3.54, 13.79, 16.75], [1.73, 11.89, 17.25], [4.12, 9.01, 17.33], [1.16, 14.71, 17.83], [2.28, 13.3, 18.38], [2.5, 9.5, 18.59], [3.62, 10.91, 19.14], [0.66, 12.81, 19.64], [3.04, 8.09, 19.72], [1.22, 9.97, 20.25], [0.1, 11.41, 20.77], [4.71, 7.67, 20.93], [3.39, 13.85, 21.5], [1.7, 11.84, 22.15], [4.02, 9.09, 22.01], [0.94, 14.52, 22.82], [2.36, 13.35, 23.04], [2.76, 9.29, 23.64], [3.91, 10.84, 23.89], [2.34, 14.34, 25.87], [3.33, 7.54, 23.99], [2.78, 9.29, 25.82], [0.42, 11.3, 25.44], [2.54, 4.25, 38.01], [1.52, 5.92, 37.72], [3.55, 7.65, 37.72], [1.37, 3.4, 36.36], [3.71, 5.1, 36.36], [0.15, 6.79, 36.37], [0.15, 4.25, 34.86], [3.7, 7.63, 34.84], [1.38, 5.95, 34.84], [3.77, 5.09, 33.33], [1.31, 3.41, 33.33], [2.54, 6.79, 33.3], [2.54, 4.24, 31.82], [1.33, 5.92, 31.81], [3.76, 7.64, 31.82], [1.38, 3.4, 30.23], [3.72, 5.08, 30.28], [0.17, 6.78, 30.33], [0.14, 4.24, 28.69], [3.71, 7.65, 28.89], [1.36, 5.94, 28.81], [3.53, 5.07, 27.35], [1.39, 3.43, 27.19], [2.61, 6.8, 27.3], [2.54, 14.39, 38.01], [1.52, 0.85, 37.72], [3.55, 2.58, 37.72], [1.37, 13.53, 36.36], [3.71, 0.03, 36.36], [0.15, 1.72, 36.37], [0.15, 14.39, 34.86], [3.7, 2.56, 34.84], [1.38, 0.88, 34.84], [3.77, 0.03, 33.33], [1.31, 13.55, 33.33], [2.54, 1.72, 33.3], [2.54, 14.39, 31.81], [1.33, 0.87, 31.79], [3.76, 2.56, 31.8], [1.35, 13.58, 30.23], [3.71, 0.04, 30.24], [0.17, 1.72, 30.28], [0.14, 14.41, 28.64], [3.68, 2.55, 28.83], [1.38, 0.91, 28.75], [3.56, -0.02, 27.24], [1.47, 13.48, 27.28], [2.58, 1.77, 27.14], [2.54, 9.32, 38.01], [1.52, 10.99, 37.72], [3.55, 12.72, 37.72], [1.37, 8.47, 36.36], [3.71, 10.17, 36.36], [0.15, 11.85, 36.37], [0.15, 9.32, 34.86], [3.7, 12.69, 34.84], [1.38, 11.01, 34.84], [3.77, 10.16, 33.33], [1.31, 8.48, 33.33], [2.54, 11.85, 33.3], [2.54, 9.32, 31.83], [1.32, 11.0, 31.81], [3.74, 12.72, 31.8], [1.39, 8.48, 30.26], [3.7, 10.15, 30.27], [0.14, 11.87, 30.31], [0.2, 9.27, 28.66], [3.67, 12.72, 28.84], [1.36, 10.97, 28.87], [3.63, 10.21, 27.34], [1.55, 8.42, 27.2], [2.5, 11.81, 27.29]], "largest_force_eV_per_A": 0.125}, "notes_on_the_results": {"warnings": ["TeO₂'s bare levels, and so the dipole, are those of its partly filled plane, and may be far from a real surface's. So may the line-up, where the crystals hardly bond.", "The joined cell has rearranged, moving an atom of O in TeO₂ by 2.8 Å, and another search could end elsewhere.", "The crystals have begun to react or mix, and the values include that. These atoms have lost at least half of their shortest bonds to their own crystal, and are bonded to the other: 5 O of TeO₂ (from Te to W) and 2 Te of TeO₂ (from O to W)."]}, "run_times": ["structure search with the learned potential PET-MAD and D3 (168 atoms): 637 s on 16 vCPUs (AMD EPYC).", "r²SCAN+rVV10 potentials and edges of a bulk crystal in our DFT code (12 atoms): 5 s on 16 vCPUs (AMD EPYC).", "HSE06 band edges of a bulk crystal in our DFT code (12 atoms): 10 s on 16 vCPUs (AMD EPYC).", "r²SCAN+rVV10 relaxation of a slab in our DFT code, 5 runs (72 to 168 atoms): 116 to 2,319 s each on 16 vCPUs (AMD EPYC, Intel Xeon).", "r²SCAN+rVV10 single point of a slab in our DFT code, 5 runs (72 to 168 atoms): 64 to 404 s each on 16 vCPUs (AMD EPYC)."]}